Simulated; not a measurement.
{"series": "Adsorption of the β-diketones on TiN(111), with a full layer of O in the places of the next N", "what_changes": "the end groups", "about": "These values are gathered from the members' own records, and the series may have further members that aren't given here. A pair of members is compared in the methods that have both. The methods disagree on it if two put it in opposite orders, each by more than any stated margin, and it's otherwise too close to tell if one is within that margin. Signs are counted likewise. A percentage is null where the mean size is within the margin. Agreement between methods doesn't show that they're right.", "quantities": [{"quantity": "adsorption energy, in eV", "methods_and_checks": ["Plane-wave PAW DFT, with one adsorbate in a periodic slab's cell. A learned potential proposed the poses, r²SCAN+rVV10 relaxed the best, and the other functionals took its lowest structure, which they relaxed again on metals and left as it was elsewhere, so another form may be lower in them. Each value is for the lowest structure found in which the adsorbate stays whole, counted from the clean slab and the free adsorbate, and is negative for binding. A member that reacted in every start, or in effect in its lowest structure, is missing. Reactions weren't searched for and no barrier was calculated, so a member with no remark on a lower product may be only metastable too. Members can also differ in their cell, as each one's coverage shows, and unlike surfaces in their slab's thickness and in how fully they're ended."], "members": [{"member": "Hacac", "note": "1.1 per nm²; O bonded to the surface's Ti at 1.91 Å, hydrogen-bonded, with 3 Ti–N bonds of the slab opened; the search also met a lower product of a reaction, at -1.61 eV in r²SCAN+rVV10; its class is unchecked against measurements", "r²SCAN+rVV10": -1.08, "rev-vdW-DF2": -0.91, "vdW-DF2": -1.56}, {"member": "Hhfac", "note": "1.1 per nm²; O bonded to the surface's Ti at 1.88 Å, with 3 Ti–N bonds of the slab opened; its class is unchecked against measurements", "r²SCAN+rVV10": -0.99, "rev-vdW-DF2": -0.62, "vdW-DF2": -1.36}, {"member": "Hthd", "note": "0.7 per nm²; O bonded to the surface's Ti at 1.95 Å, with 3 Ti–N bonds of the slab opened; its class is unchecked against measurements", "r²SCAN+rVV10": -1.37, "rev-vdW-DF2": -1.17, "vdW-DF2": -1.84}], "agreement": {"margin": 0.05, "all methods": {"on_each_member's_sign": {"agree": 3, "disagree": 0}, "on_each_pair's_order": {"agree": 3, "disagree": 0}}, "rev-vdW-DF2 against r²SCAN+rVV10": {"on_each_member's_sign": {"agree": 3, "disagree": 0}, "on_each_pair's_order": {"agree": 3, "disagree": 0}, "mean_difference": 0.247, "mean_absolute_difference_as_percent_of_the_mean_size": 21.5, "mean_absolute_difference_in_changes_between_members_as_percent_of_their_mean_size": 52.6}, "vdW-DF2 against r²SCAN+rVV10": {"on_each_member's_sign": {"agree": 3, "disagree": 0}, "on_each_pair's_order": {"agree": 3, "disagree": 0}, "mean_difference": -0.44, "mean_absolute_difference_as_percent_of_the_mean_size": 38.4, "mean_absolute_difference_in_changes_between_members_as_percent_of_their_mean_size": 28.9}}}]}